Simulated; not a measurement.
{"material": "P6₃/mmc WSe₂(0001) on I4₁/amd BaCu₂O₂(100)", "family": "junctions of semiconductors and insulators", "design": {"substrate": "BaCu2O2", "film": "WSe2", "fit": 1}, "method": "One abrupt interface between two stoichiometric slabs in vacuum, at 0 K, with the film strained to the substrate. Indices are on the axes of each space group's standard setting. Each crystal was relaxed beforehand in r²SCAN+rVV10 in VASP. The learned potential PET-MAD ranked its faces and endings, and with D3 chose the arrangement, and but for magnetic metals and some other magnets set the film's thinning and inner displacements and each slab's far face, which DFT holds as they are. r²SCAN+rVV10 in our DFT code (PAW, 480 eV, dipole correction) relaxed up to 6 Å on each side of the interface, and the same atoms of each slab alone, for up to three pairs of endings. The values are those of the pair with the highest work of separation less the cost of its two cuts, which is the potential's less what the bare slabs gain in DFT. Band edges are those of the unstrained bulk crystals in HSE06, plus any spin–orbit shift from r²SCAN in VASP, lined up by the atoms' potentials in each slab's middle, and followed to the interface along any field there.", "check_against_measurements": {"summary": "The valence offsets were compared with published measurements on 103 pairs, whatever face was measured, and the conduction offsets on 40, many of them derived from measured gaps. They were 0.91 and 0.93 eV off (root mean square). Half of the valence offsets were within 0.38 eV, but 19 missed by over 1 eV, and the worst by 3.9 eV. Sorted afterwards, those with a face that is said to be made neutral by a partly filled plane, or with a warning of a field, did no better than predicting no change, and those with a gap of over 6 eV were about 1.2 eV off. The work and the dipole are unchecked. About a fifth of the library was added after this comparison: most of its magnets, ordered alloys and semimetals, every crystal of over 24 atoms, and those with Pr, Nd or a noble gas.", "properties": {"valence offset": {"bar": "missed, with a mean error in a change of 0.92 eV, against a bar of 0.35 and 1.76 for predicting no change", "least_change_taken_as_resolved": "0.95 eV"}, "conduction offset": {"bar": "missed, with a mean error in a change of 0.70 eV, against a bar of 0.35 and 1.42 for predicting no change", "least_change_taken_as_resolved": "0.95 eV"}}}, "known_limit": "Our DFT code often warns that a k-mesh, which is shifted off Γ, lacks the crystal's symmetry. For 107 bulk crystals with that warning, the HSE06 gaps were within 0.1 eV of VASP's. Its effect on the slabs is untested.", "warnings": ["Nothing tests how far the two crystals would react in time, or whether this interface could be grown. Other faces, endings or oxygen contents can give very different values."], "caution": "Some of these results are doubtful; see the notes after them.", "substrate": {"formula": "BaCu2O2", "space_group": "I4_1/amd", "lattice_lengths_A": [5.693, 5.693, 10.027], "face": "(100)", "cells_in_the_ending": 1, "outer_planes_before_relaxing": "Cu, Ba₂Cu₂O₄ at 1.4 Å, Cu₂ at 2.8 Å (the cut goes through a plane of Cu₂, and leaves it partly filled, with Cu)", "on_the_relaxed_bare_face": "each element's outermost atom lies at a depth of 0.0 Å for Cu, 0.3 Å for O and 0.3 Å for Ba", "hse06_gap_eV": 2.58, "r2scan_rvv10_gap_without_spin_orbit_coupling_eV": 1.58, "spin_orbit_coupling_included": true, "bare_ionisation_energy_eV": 4.38, "bare_electron_affinity_eV": 1.8}, "film": {"formula": "WSe2", "space_group": "P6_3/mmc", "lattice_lengths_A": [3.299, 3.299, 13.083], "face": "(0001)", "cells_in_the_ending": 1, "outer_planes_before_relaxing": "Se, W at 1.7 Å", "on_the_relaxed_bare_face": "each element's outermost atom lies at a depth of 0.0 Å for Se and 1.7 Å for W", "note": "The lattice lengths are the unstrained crystal's, and the bare levels the strained film's.", "hse06_gap_eV": 1.42, "r2scan_rvv10_gap_without_spin_orbit_coupling_eV": 1.12, "spin_orbit_coupling_included": true, "bare_ionisation_energy_eV": 5.14, "bare_electron_affinity_eV": 3.73}, "fit": "6 cells of WSe₂(0001) on 1 of BaCu₂O₂(100), with [1-100] along [010], in 57.1 Å² and 142 atoms; the film is strained by +1.3% and −0.4% in the plane and +0.1% along its normal", "values": {"valence_offset_eV": -0.39, "conduction_offset_eV": -1.55, "work_of_separation_J_per_m2": 0.53, "shortest_distance_across_A": 2.45, "interface_dipole_eV": 0.38, "alignment": "staggered (type II), with the lower conduction edge in WSe₂ and the higher valence edge in BaCu₂O₂"}, "standard_errors": {}, "definitions": {"valence_offset_eV": "The film's valence edge less the substrate's.", "conduction_offset_eV": "The film's conduction edge less the substrate's.", "work_of_separation_J_per_m2": "The energy to part the interface into two relaxed slabs, with the film still strained.", "shortest_distance_across_A": "The shortest distance between an atom of the substrate and one of the film.", "interface_dipole_eV": "How far joining raises the film's levels against the substrate's, from where a common vacuum level puts them."}, "search": ["the learned potential PET-MAD, with D3's dispersion, relaxed 32 placings, and has a work of separation of 0.69 J/m² for this one", "BaCu₂O₂ ends, before relaxing and in one cell of its face, in Cu, Ba₂Cu₂O₄ at 1.4 Å, Cu₂ at 2.8 Å (the cut goes through a plane of Cu₂, and leaves it partly filled, with Cu)", "WSe₂ ends, before relaxing and in one cell of its face, in Se, W at 1.7 Å"], "other_endings": [], "bonding": "shortest distance across 2.45 Å (Se–Cu, the film's atom first); contacts within 1.17 times their covalent radii and 0.7 Å of both atoms' shortest: Se–Cu 1.8 per nm² at 2.45 Å, Se–Ba 8.8 per nm² at 3.39–3.83 Å", "structure": {"cell_A": [[5.693, 0.0, 0.0], [0.0, 10.027, 0.0], [0.0, 0.0, 57.6]], "symbols": "Cu Ba Ba Cu Cu O O O O Cu Cu Ba Ba Cu Cu O O O O Cu Cu Ba Ba Cu Cu O O O O Cu Cu Ba Ba Cu Cu O O O O Cu Cu Ba Ba Cu Cu O O O O Cu Cu Ba Ba Cu Cu O O O O Cu Cu Ba Ba Cu Cu O O O O Cu Se W Se Se W Se Se W Se Se W Se Se W Se Se W Se Se W Se Se W Se Se W Se Se W Se Se W Se Se W Se Se W Se Se W Se Se W Se Se W Se Se W Se Se W Se Se W Se Se W Se Se W Se Se W Se Se W Se Se W Se", "substrate_atoms": 70, "positions_from_the_learned_potential_A": [[0.0, 0.52, 6.94], [2.85, 2.36, 7.31], [0.0, 5.03, 7.32], [1.42, 8.66, 7.34], [4.26, 8.65, 7.34], [5.69, 2.37, 7.32], [2.84, 4.83, 7.48], [2.84, 9.77, 7.52], [5.69, 7.54, 7.48], [2.85, 6.01, 8.84], [5.69, 1.6, 9.06], [5.69, 7.49, 10.21], [2.85, 9.96, 10.22], [4.27, 3.7, 10.16], [1.41, 3.7, 10.16], [2.85, 7.3, 10.16], [5.69, 0.15, 10.24], [5.69, 4.87, 10.17], [2.84, 2.54, 10.16], [5.69, 1.25, 11.66], [2.85, 6.27, 11.66], [2.85, 2.51, 13.09], [5.69, 5.01, 13.09], [1.42, 8.77, 13.09], [4.27, 8.77, 13.09], [5.69, 2.4, 13.09], [2.85, 5.12, 13.09], [2.85, 9.92, 13.09], [0.0, 7.62, 13.09], [2.85, 6.27, 14.51], [0.0, 1.25, 14.51], [0.0, 7.52, 15.93], [2.85, 0.0, 15.93], [4.27, 3.76, 15.93], [1.42, 3.76, 15.93], [2.85, 7.42, 15.93], [0.0, 0.1, 15.93], [5.69, 4.91, 15.93], [2.85, 2.61, 15.93], [0.0, 1.25, 17.36], [2.85, 6.27, 17.36], [2.85, 2.51, 18.78], [0.0, 5.01, 18.78], [1.42, 8.77, 18.78], [4.27, 8.77, 18.78], [5.69, 2.4, 18.78], [2.85, 5.12, 18.78], [2.85, 9.92, 18.78], [0.0, 7.62, 18.78], [2.85, 6.26, 20.2], [5.69, 1.26, 20.19], [5.68, 7.5, 21.68], [2.85, 10.0, 21.65], [4.26, 3.74, 21.67], [1.4, 3.74, 21.67], [2.87, 7.36, 21.64], [0.0, 0.13, 21.6], [5.67, 4.89, 21.67], [2.83, 2.59, 21.6], [5.67, 1.35, 22.97], [2.79, 6.08, 22.95], [2.84, 2.49, 24.55], [5.69, 5.14, 24.63], [1.42, 8.81, 24.48], [4.33, 8.87, 24.52], [5.64, 2.35, 24.49], [2.66, 4.94, 24.31], [2.86, 9.91, 24.3], [0.01, 7.68, 24.32], [0.15, 0.72, 25.46], [4.72, 3.41, 50.66], [5.66, 1.74, 49.0], [4.72, 3.41, 47.35], [5.65, 1.73, 44.03], [4.71, 3.4, 42.36], [5.65, 1.73, 40.7], [4.71, 3.41, 37.48], [5.65, 1.74, 35.81], [4.71, 3.41, 34.15], [0.91, 0.05, 30.94], [5.67, 1.73, 29.31], [0.89, 0.06, 27.63], [4.72, 6.75, 50.66], [5.66, 5.08, 49.0], [4.72, 6.75, 47.35], [5.65, 5.08, 44.03], [4.71, 6.75, 42.36], [5.65, 5.08, 40.7], [4.71, 6.75, 37.48], [5.65, 5.08, 35.81], [4.71, 6.75, 34.15], [0.92, 3.41, 30.96], [5.67, 5.08, 29.31], [0.93, 3.4, 27.65], [1.87, 5.08, 50.66], [2.81, 3.41, 49.0], [1.87, 5.08, 47.35], [2.81, 3.4, 44.03], [1.86, 5.08, 42.36], [2.8, 3.4, 40.7], [1.86, 5.08, 37.48], [2.8, 3.41, 35.81], [1.86, 5.08, 34.15], [3.76, 1.72, 30.95], [2.82, 3.41, 29.31], [3.77, 1.73, 27.67], [4.72, 0.07, 50.66], [5.66, 8.42, 49.0], [4.72, 0.06, 47.35], [5.65, 8.42, 44.03], [4.71, 0.06, 42.36], [5.65, 8.42, 40.7], [4.71, 0.07, 37.48], [5.65, 8.42, 35.81], [4.71, 0.07, 34.15], [0.91, 6.76, 30.94], [5.65, 8.42, 29.28], [0.92, 6.75, 27.64], [1.87, 8.42, 50.66], [2.81, 6.75, 49.0], [1.87, 8.42, 47.35], [2.81, 6.75, 44.03], [1.86, 8.42, 42.36], [2.8, 6.75, 40.7], [1.86, 8.42, 37.48], [2.8, 6.75, 35.81], [1.86, 8.42, 34.15], [3.76, 5.09, 30.95], [2.82, 6.76, 29.29], [3.77, 5.07, 27.65], [1.87, 1.74, 50.66], [2.81, 0.07, 49.0], [1.87, 1.74, 47.35], [2.81, 0.06, 44.03], [1.86, 1.73, 42.36], [2.8, 0.06, 40.7], [1.86, 1.74, 37.48], [2.8, 0.07, 35.81], [1.86, 1.74, 34.15], [3.76, 8.42, 30.94], [2.81, 0.05, 29.28], [3.75, 8.41, 27.61]], "relaxed_positions_A": [[0.0, 0.52, 6.94], [2.85, 2.36, 7.31], [0.0, 5.03, 7.32], [1.42, 8.66, 7.34], [4.26, 8.65, 7.34], [5.69, 2.37, 7.32], [2.84, 4.83, 7.48], [2.84, 9.77, 7.52], [5.69, 7.54, 7.48], [2.85, 6.01, 8.84], [5.69, 1.6, 9.06], [5.69, 7.49, 10.21], [2.85, 9.96, 10.22], [4.27, 3.7, 10.16], [1.41, 3.7, 10.16], [2.85, 7.3, 10.16], [5.69, 0.15, 10.24], [5.69, 4.87, 10.17], [2.84, 2.54, 10.16], [5.69, 1.25, 11.66], [2.85, 6.27, 11.66], [2.85, 2.51, 13.09], [5.69, 5.01, 13.09], [1.42, 8.77, 13.09], [4.27, 8.77, 13.09], [5.69, 2.4, 13.09], [2.85, 5.12, 13.09], [2.85, 9.92, 13.09], [0.0, 7.62, 13.09], [2.85, 6.27, 14.51], [0.0, 1.25, 14.51], [0.0, 7.52, 15.93], [2.85, 0.0, 15.93], [4.27, 3.76, 15.93], [1.42, 3.76, 15.93], [2.85, 7.42, 15.93], [0.0, 0.1, 15.93], [5.69, 4.91, 15.93], [2.85, 2.61, 15.93], [0.0, 1.25, 17.36], [2.85, 6.27, 17.36], [2.85, 2.51, 18.78], [0.0, 5.01, 18.78], [1.42, 8.77, 18.78], [4.27, 8.77, 18.78], [5.69, 2.4, 18.78], [2.85, 5.12, 18.78], [2.85, 9.92, 18.78], [0.0, 7.62, 18.78], [2.85, 6.24, 20.22], [5.69, 1.26, 20.19], [5.69, 7.51, 21.63], [2.84, 9.98, 21.61], [4.27, 3.73, 21.67], [1.41, 3.73, 21.67], [2.86, 7.35, 21.67], [-0.01, 0.14, 21.62], [5.68, 4.88, 21.69], [2.84, 2.58, 21.63], [5.68, 1.41, 22.94], [2.81, 6.11, 23.03], [2.85, 2.46, 24.45], [5.7, 5.09, 24.53], [1.44, 8.73, 24.51], [4.31, 8.8, 24.55], [5.67, 2.35, 24.53], [2.72, 4.93, 24.37], [2.85, 9.85, 24.38], [0.0, 7.64, 24.36], [0.13, 0.62, 25.29], [4.68, 3.41, 50.77], [5.62, 1.74, 49.11], [4.68, 3.41, 47.46], [5.61, 1.74, 44.14], [4.67, 3.41, 42.47], [5.61, 1.74, 40.81], [4.67, 3.42, 37.59], [5.61, 1.74, 35.92], [4.67, 3.41, 34.26], [0.92, 0.07, 30.91], [5.68, 1.75, 29.28], [0.89, 0.09, 27.56], [4.68, 6.76, 50.77], [5.62, 5.09, 49.11], [4.68, 6.76, 47.46], [5.61, 5.08, 44.14], [4.67, 6.75, 42.47], [5.61, 5.08, 40.81], [4.67, 6.76, 37.59], [5.61, 5.09, 35.92], [4.67, 6.76, 34.26], [0.92, 3.42, 30.94], [5.67, 5.09, 29.28], [0.93, 3.42, 27.62], [1.84, 5.09, 50.77], [2.78, 3.41, 49.11], [1.83, 5.08, 47.46], [2.77, 3.41, 44.14], [1.82, 5.08, 42.47], [2.77, 3.41, 40.81], [1.82, 5.09, 37.59], [2.76, 3.42, 35.92], [1.82, 5.09, 34.26], [3.76, 1.73, 30.92], [2.82, 3.43, 29.28], [3.78, 1.74, 27.63], [4.68, 0.07, 50.77], [5.62, 8.43, 49.11], [4.68, 0.07, 47.46], [5.61, 8.42, 44.14], [4.67, 0.07, 42.47], [5.61, 8.42, 40.81], [4.67, 0.07, 37.59], [5.61, 8.43, 35.92], [4.67, 0.07, 34.26], [0.92, 6.78, 30.92], [5.66, 8.44, 29.24], [0.92, 6.76, 27.6], [1.84, 8.43, 50.77], [2.78, 6.76, 49.11], [1.83, 8.43, 47.46], [2.77, 6.75, 44.14], [1.82, 8.42, 42.47], [2.77, 6.75, 40.81], [1.82, 8.43, 37.59], [2.76, 6.76, 35.92], [1.82, 8.43, 34.26], [3.76, 5.1, 30.93], [2.83, 6.76, 29.26], [3.76, 5.09, 27.61], [1.84, 1.74, 50.77], [2.78, 0.07, 49.11], [1.83, 1.74, 47.46], [2.77, 0.07, 44.14], [1.82, 1.74, 42.47], [2.77, 0.07, 40.81], [1.82, 1.74, 37.59], [2.76, 0.07, 35.92], [1.82, 1.74, 34.26], [3.76, 8.44, 30.91], [2.81, 0.06, 29.25], [3.76, 8.42, 27.57]], "largest_force_eV_per_A": 0.031}, "notes_on_the_results": {"warnings": ["BaCu₂O₂'s bare levels, and so the dipole, are those of its partly filled plane, and may be far from a real surface's. So may the line-up, where the crystals hardly bond.", "The joined cell has rearranged, moving an atom of Se in WSe₂ by 2.0 Å, and another search could end elsewhere.", "Alone, the slab of BaCu₂O₂ has rearranged, moving an atom of Cu by 1.3 Å, much as in the joined cell. Its bare levels are that slab's, and the work is measured against it.", "Alone, the slab of WSe₂ has rearranged, moving an atom of Se by 1.9 Å, much as in the joined cell. Its bare levels are that slab's, and the work is measured against it."]}, "run_times": ["structure search with the learned potential PET-MAD and D3 (142 atoms): 238 s on 16 vCPUs (AMD EPYC).", "r²SCAN+rVV10 potentials and edges of a bulk crystal in our DFT code, 2 runs (6 to 10 atoms): 6 s each on 16 vCPUs (AMD EPYC).", "HSE06 band edges of a bulk crystal in our DFT code, 2 runs (6 to 10 atoms): 7 to 15 s each on 16 vCPUs (AMD EPYC).", "r²SCAN+rVV10 relaxation of a slab in our DFT code, 3 runs (70 to 142 atoms): 80 to 1,002 s each on 16 vCPUs (AMD EPYC, Intel Xeon).", "r²SCAN+rVV10 single point of a slab in our DFT code, 3 runs (70 to 142 atoms): 52 to 184 s each on 16 vCPUs (AMD EPYC)."]}